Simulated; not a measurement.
{"reaction": "HF + Si(OSiH3)3 → H + SiF(OSiH3)3", "site": "Si(OSiH3)3 stands for an E′ centre, which is a threefold Si with an unpaired electron. The surface is silica.", "what": "Abstraction. It breaks H–F, and makes Si–F.", "about": "In area-selective deposition, unwanted growth often starts at a few sites or flaws of the surface that should stay bare. This is one first reaction at such a site, of a precursor, a fragment of one, an inhibitor, a co-reactant or a by-product. The second reactant is a small molecule that stands for one site of a surface, and its other groups only cap the bonds that would go on into the solid. It's free in the gas, so it lacks the solid's stiffness, crowding and neighbouring sites, and a cap that bends round and binds can set a value or a trend. Each molecule is taken as a monomer, though some dimerise, as many of Al's do. The entropies and rates are those of two free molecules, so they don't give a chance of sticking to a surface. The reaction was listed by rule, so the same pair may react faster in another way, and its molecules may never have been made. A complex may be held by a cap, and needn't be the lowest. Formulas show which atoms were joined at the start, and no multiple bonds.", "method": {"program": "PySCF 2.15.1, in Gaussian basis sets with density fitting. Elements beyond Kr have scalar-relativistic core potentials, and lighter ones no relativity.", "search": "The learned potential OrbMol-v2 searched each molecule's shapes, conformers and spins. It sought the path from random guesses with the bonds half made, and by drawing the free molecules together, and followed each saddle down on both sides. Isomers of one complex are taken to interconvert freely.", "structures": "The lowest few forms of each molecule and the lowest path's saddles were relaxed in ωB97X-D3(BJ), in def2-TZVP with def2-SVP on C and H. So were that path's intermediates, and the reactants' complex and the deepest one where the potential binds them by over 34 kJ/mol, in one whole spin. That functional also gave the harmonic vibrations (by finite differences), the dipoles, the Mayer bond orders and the Hirshfeld charges, whose free atoms are spherical, spin-restricted Hartree–Fock ones.", "energies": "Single points on those structures in def2-TZVPD, with no counterpoise correction. ωB97M-V is the main method, and each molecule has the spin that is lowest in it. Open shells are unrestricted, and so is a singlet saddle, pair's complex or molecule with a partly filled d shell, where ωB97X-D3(BJ) finds that lower. Those states were tested for stability only in that functional, from which the others start. The d⁰ molecules of Cr, Ru and Os were tested too, unless a doubt says otherwise, but are taken as open shells only where all four functionals prefer that by 8 kJ/mol or more, since exact exchange favours it. Other singlet molecules are restricted and untested. r²SCAN has no exact exchange, and usually puts barriers too low. Spin–orbit coupling is left out, but for the levels of free O, OH and halogen atoms, which are from separate first-order PBE0 runs in our DFT code.", "CCSD(T)": "On restricted Hartree–Fock orbitals with a frozen core, in def2-TZVPP, plus MP2's change on going to def2-QZVPP. It isn't extrapolated to a complete basis. Transition metals' outer s and p shells, and the d shells of Ga to Br and In to I, are correlated in these valence bases with no counterpoise correction, which overbinds their saddles and complexes (by up to 26 kJ/mol, or 39%, in a few tests in MP2).", "thermal_terms": "Ideal gases at 1 bar, of rigid rotors with unscaled harmonic vibrations, each in one conformer. The entropy of modes under about 100 cm⁻¹ is damped by Grimme's formula. All the methods share these terms.", "rates": "Transition-state theory from the free reactants over each saddle, with Eckart's tunnelling. That is in series with their meeting, as hard spheres 5 Å across, and with the products' parting, by detailed balance with such a meeting (or for a single product, with its falling apart at kT/h). They're forward rates, in the limit of high pressure, with any complex in a steady state. An error of 10 kJ/mol changes one eightfold at 300 °C. The shared entropies' error can be tenfold too, and isn't in the spread."}, "known_errors": ["Against measurements on small molecules, ωB97M-V missed three of our five marks. Its reaction enthalpies are off by 7 kJ/mol on average (8%) in 27 cases with no transition metal, which passed, and by 20 (24%) in 14 with one, which missed. Its 16 rates of abstraction are off threefold on average, which passed. Its 12 other rates are off twentyfold, and their changes between like cases by 106%, which missed. The worst are its only two of transition metals: Ti(NMe2)4 with NH3 is ten million times too slow, for no known reason, and Fe(CO)4 with H2, which changes spin, 20,000 times too fast. Its 20 activation energies are off by 7 kJ/mol (42%), which missed. In that order CCSD(T), which lacks that Ti case, is off by 6%, 16%, elevenfold, eightfold and 21%. Four more cases have no calculated rate. Nearly all the rates are of silanes and germanes, and none is of Mo, W, Ru, Rh or Ir, nor of an exchange between centres, a silylation, an addition to an oxo or a transfer of O.", "In 47 random cases with a rate, most of them small, a separate search from other random starts gave one over ten times higher in 1 (2%), by 300,000 times, and over ten times lower in 2.", "DFT refines only the potential's lowest saddle for a stage, unless that fails. ", "No site's model was checked against a measurement on a surface. So a small difference between two sites may be chance."], "molecules": {"HF": {"spin": "singlet", "reacting_bonds": ["H–F 0.93 Å, order 0.97"], "dipole_D": 1.9, "symmetry_number": 1}, "Si(OSiH3)3": {"spin": "doublet", "dipole_D": 0.33, "symmetry_number": 3}, "H": {"spin": "doublet", "dipole_D": 0.0, "symmetry_number": 1}, "SiF(OSiH3)3": {"spin": "singlet", "reacting_bonds": ["Si–F 1.58 Å, order 1.22"], "charges_e": ["Si +0.63"], "dipole_D": 2.32, "symmetry_number": 3}}, "reaction_enthalpy_at_298_K_kJ_mol": {"ωB97M-V": -130.5, "PW6B95-D3(BJ)": -119.9, "PBE0-D3(BJ)": -114.0, "r²SCAN-D4": -114.9, "CCSD(T)": -123.1, "range": "16.5 kJ/mol, 14% of their mean size", "signs": "agree"}, "of_which_zero_point_kJ_mol": -12.4, "reaction_entropy_at_298_K_J_mol_K": -61.4, "ωB97M-V_reaction_free_energy_at_1_bar_kJ_mol": {"100 °C": -108.1, "200 °C": -102.9, "300 °C": -98.0, "400 °C": -93.5}, "paths": [{"whole_spin": "doublet", "tries": 224, "path": "The lowest found. A lower one may exist.", "stages": [{"saddle_between": "the reactants' complex and the products' complex, by descents on the potential, whose saddle is like this one", "imaginary_mode_cm-1": "393i", "enthalpy_over_the_free_reactants_at_298_K_kJ_mol": {"ωB97M-V": 44.3, "PW6B95-D3(BJ)": 45.7, "PBE0-D3(BJ)": 47.4, "r²SCAN-D4": 32.8, "range": "14.6 kJ/mol, 34% of their mean size", "signs": "agree"}, "of_which_zero_point_kJ_mol": -1.5, "entropy_at_298_K_J_mol_K": -159.5, "parting": ["H–F 1.31 Å, order 0.35"], "forming": ["Si–F 2.15 Å, order 0.38"], "other_bonds_between_the_two": ["H–Si 1.66 Å, order 0.56"], "charge_on_the_first_reactants_atoms_e": -0.08, "spin_on_them": 0.63, "structure_Å": "F 0.00 0.00 0.00; H 0.58 -0.37 1.11; Si 2.09 1.83 -1.24; H 3.30 2.52 -1.73; H 1.30 2.74 -0.37; H 1.27 1.36 -2.38; O 2.62 0.53 -0.35; Si 1.97 -0.78 0.31; O 2.97 -1.31 1.47; Si 4.18 -0.61 2.36; H 4.39 -1.45 3.56; H 5.42 -0.54 1.56; H 3.77 0.76 2.77; O 1.68 -2.00 -0.69; Si 0.52 -2.41 -1.79; H -0.74 -2.78 -1.10; H 0.28 -1.29 -2.73; H 1.04 -3.58 -2.54"}]}], "rates": {"°C": [100, 200, 300, 400], "log10_rate_constant_cm3_per_molecule_and_s": {"ωB97M-V": [-20.8, -19.2, -18.1, -17.3], "PW6B95-D3(BJ)": [-21.0, -19.4, -18.3, -17.4], "PBE0-D3(BJ)": [-21.2, -19.6, -18.4, -17.6], "r²SCAN-D4": [-19.2, -17.9, -17.1, -16.4], "range": [2.0, 1.7, 1.3, 1.2]}, "ωB97M-V_log10_chance_per_collision": [-11.5, -10.0, -8.9, -8.2], "ωB97M-V_limited_at_300_°C_by": "a saddle", "ωB97M-V_tunnelling_factor_at_the_highest_saddle": [1.1, 1.1, 1.0, 1.0]}, "run_times": ["search over shapes, conformers and spins, with the learned potential OrbMol-v2, 3 runs (2 to 17 atoms): 12 to 60 s each on 4 vCPUs (AMD EPYC, Intel Xeon).", "ωB97X-D3(BJ) relaxations and vibrations, and single points in four functionals, in PySCF, 2 runs (1 to 2 atoms): 3 to 10 s each on 4 vCPUs (AMD EPYC).", "ωB97X-D3(BJ) relaxations and vibrations, and single points in four functionals, in PySCF (16 atoms): 1,794 s on 8 vCPUs (AMD EPYC).", "ωB97X-D3(BJ) relaxations and vibrations, and single points in four functionals, in PySCF (17 atoms): 857 s on 16 vCPUs (AMD EPYC).", "search for a reaction's path, with the learned potential OrbMol-v2, 2 runs (18 atoms): 329 to 409 s each on 16 vCPUs (AMD EPYC, Intel Xeon).", "ωB97X-D3(BJ) saddle search and vibrations, and single points in four functionals, in PySCF (18 atoms): 1,285 s on 16 vCPUs (AMD EPYC).", "CCSD(T) in a triple-zeta basis, and MP2 in that and a quadruple-zeta one, in PySCF, 2 runs (1 to 2 atoms): 2 to 4 s each on 4 vCPUs (AMD EPYC).", "CCSD(T) in a triple-zeta basis, and MP2 in that and a quadruple-zeta one, in PySCF, 2 runs (16 to 17 atoms): 2,596 to 6,995 s each on 32 vCPUs (AMD EPYC)."]}